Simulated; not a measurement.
{"material": "amorphous Si₁₈Se₆₁.₅Te₂₀.₅", "family": "chalcogenide glasses", "design": {"Ge": 0, "As": 0, "Sb": 0, "Si": 18, "Ga": 0, "chalcogens": {"Se": 75, "Te": 25}}, "nominal_atomic_percent": {"Si": 18, "Se": 61.5, "Te": 20.5}, "method": "One small cell of this glass, which a learned potential quenched from the melt. r²SCAN-D3 in the DFT code relaxed the atoms without spin, in a cell whose volume the potential had set, and HSE06 was run on the result. A gap lies between a cell's highest filled and lowest empty levels at Γ. The gap without tail states leaves about four orbitals per hundred atoms out of each band. The formation energy is from the elements' crystals, with no correction. The quench is many orders of magnitude faster than any real melt's, and the glass has no hydrogen or pores, so a deposited film may be denser or lighter. This composition may crystallise or unmix when it is really melted. In tests r²SCAN-D3 lowered the potential's resting cells by 20 to 75 meV/atom, so the potential's structures are approximate.", "check_against_measurements": "None of these values has been checked against measurements.", "atoms_in_the_cell": {"Se": 48, "Si": 14, "Te": 16}, "shows_crystalline_order": false, "formation_energy_ev_per_atom": -0.167, "r2scan_gap_ev": 0.254, "r2scan_gap_without_tail_states_ev": 1.484, "hse06_gap_ev": 0.392, "hse06_gap_without_tail_states_ev": 1.975, "relaxation": {"converged": true, "steps": 12, "energy_change_ev": -1.727, "largest_force_left_ev_per_angstrom": 0.043}, "structure_from_the_learned_potential": {"cubic_cell_side_angstrom": 13.752, "positions_angstrom": {"Se": [[3.984, 9.63, 10.131], [2.135, 8.413, 3.684], [10.655, 1.629, 0.087], [8.719, 1.799, 4.581], [10.43, 10.7, 2.567], [4.533, 13.346, 3.681], [7.257, 10.518, 8.334], [5.126, 4.749, 5.998], [5.567, 10.824, 6.704], [12.015, 13.577, 4.317], [12.389, 9.946, 5.722], [9.064, 10.5, 11.782], [6.088, 12.819, 11.001], [5.23, 2.105, 12.905], [6.977, 9.356, 11.845], [8.137, 3.568, 1.139], [4.18, 12.534, 7.648], [0.054, 12.911, 7.674], [2.944, 0.32, 1.234], [3.48, 4.064, 9.017], [1.378, 0.402, 13.188], [1.229, 12.211, 4.32], [10.78, 1.385, 7.545], [11.738, 11.973, 12.657], [6.679, 6.23, 8.937], [1.505, 5.548, 6.099], [8.169, 3.396, 11.234], [9.605, 7.562, 4.673], [11.668, 4.303, 2.376], [13.203, 6.041, 13.193], [2.542, 1.908, 6.181], [9.554, 6.772, 11.217], [5.211, 2.358, 2.982], [6.714, 12.553, 3.423], [9.354, 12.019, 5.976], [2.6, 4.117, 0.812], [13.367, 3.919, 8.528], [11.953, 3.334, 10.309], [2.787, 7.926, 1.509], [13.021, 1.319, 10.942], [12.454, 9.132, 10.956], [9.576, 0.187, 10.502], [9.943, 7.369, 0.914], [5.757, 7.663, 3.929], [8.293, 13.432, 0.196], [6.141, 5.887, 12.638], [12.817, 7.765, 2.849], [1.918, 9.583, 7.036]], "Si": [[3.078, 4.071, 6.762], [10.185, 0.358, 5.588], [2.886, 10.928, 8.617], [11.934, 6.317, 1.321], [11.251, 0.363, 12.039], [3.972, 2.374, 1.063], [7.615, 5.586, 10.925], [8.234, 12.643, 11.809], [5.591, 4.341, 8.196], [10.637, 8.433, 2.823], [11.107, 11.488, 4.619], [0.497, 11.189, 6.237], [6.011, 10.662, 10.252], [6.812, 3.751, 13.052]], "Te": [[1.942, 4.83, 3.504], [10.238, 6.81, 8.748], [11.995, 3.348, 6.456], [1.134, 2.252, 4.074], [6.619, 11.631, 1.044], [13.609, 12.444, 0.579], [6.36, 4.637, 2.63], [7.611, 9.183, 4.791], [12.881, 7.428, 9.138], [12.871, 2.821, 0.678], [1.009, 12.025, 9.868], [3.347, 10.869, 3.873], [0.22, 8.473, 12.903], [7.064, 2.298, 8.425], [5.305, 8.503, 1.571], [6.7, 1.021, 6.006]]}}, "structure_relaxed_by_dft": {"cubic_cell_side_angstrom": 13.752, "positions_angstrom": {"Se": [[3.788, 9.688, 10.296], [2.594, 8.128, 4.333], [10.702, 1.417, 0.374], [9.139, 2.058, 4.182], [10.565, 10.847, 2.678], [4.536, 13.258, 3.922], [7.263, 10.267, 8.625], [4.873, 4.806, 5.824], [5.567, 10.37, 6.922], [12.232, 13.589, 4.324], [12.261, 10.006, 5.979], [8.803, 10.486, 11.68], [5.872, 12.741, 11.095], [4.928, 2.196, 12.741], [6.796, 9.334, 12.162], [8.002, 3.886, 0.748], [4.415, 12.329, 7.595], [0.116, 13.109, 7.552], [2.925, 0.151, 1.354], [3.637, 3.864, 8.957], [1.244, 0.474, 13.339], [1.214, 11.78, 4.247], [10.992, 1.721, 7.393], [12.018, 11.979, 12.494], [6.662, 6.254, 8.572], [1.228, 5.425, 6.289], [7.834, 3.396, 10.944], [9.958, 7.555, 4.669], [11.569, 4.459, 2.2], [13.23, 6.127, 13.084], [2.476, 1.88, 6.164], [9.329, 6.842, 10.979], [5.225, 2.333, 2.833], [6.607, 12.206, 3.562], [9.413, 12.429, 6.009], [2.329, 3.914, 0.813], [13.554, 3.912, 8.714], [12.12, 3.451, 10.492], [3.069, 7.521, 2.133], [12.843, 1.221, 10.952], [12.389, 9.189, 10.627], [9.418, 0.101, 10.713], [10.019, 7.686, 0.868], [5.993, 7.848, 4.335], [7.969, 13.33, 0.369], [5.817, 5.943, 12.224], [12.985, 7.832, 2.742], [1.7, 9.607, 7.399]], "Si": [[2.932, 4.051, 6.782], [10.392, 0.666, 5.462], [2.904, 11.068, 8.699], [11.961, 6.48, 1.195], [11.138, 0.328, 12.198], [3.874, 2.232, 1.036], [7.43, 5.631, 10.632], [7.97, 12.627, 12.005], [5.64, 4.307, 7.906], [10.843, 8.58, 2.813], [11.166, 11.603, 4.768], [0.447, 11.189, 6.343], [5.892, 10.553, 10.434], [6.524, 3.83, 12.79]], "Te": [[1.968, 4.759, 3.262], [10.16, 6.784, 8.516], [12.476, 3.626, 6.375], [0.952, 2.284, 4.169], [6.525, 11.199, 1.236], [13.522, 12.422, 0.72], [6.14, 4.647, 2.281], [7.985, 9.131, 5.053], [12.779, 7.174, 9.071], [12.947, 2.751, 0.799], [1.339, 12.679, 9.768], [3.512, 10.702, 4.125], [0.18, 8.516, 12.526], [7.206, 2.295, 8.024], [5.609, 8.235, 1.788], [7.007, 1.383, 5.484]]}}, "run_times": ["a learned potential's quench at 0.5 K/ps in LAMMPS, 4 melts to a run, 4 runs (400 atoms): 6,059 to 6,070 s each on 4 vCPUs (Intel Xeon).", "a learned potential's quench of 6 small cells in LAMMPS (78 atoms): 230 s on 4 vCPUs (AMD EPYC).", "r²SCAN-D3 relaxation, 6 runs (78 atoms): 178 to 539 s each on 16 vCPUs (AMD EPYC, Intel Xeon).", "r²SCAN-D3 single point, 6 runs (78 atoms): 9 to 22 s each on 16 vCPUs (AMD EPYC, Intel Xeon).", "HSE06 single point, 6 runs (78 atoms): 36 to 51 s each on 16 vCPUs (AMD EPYC, Intel Xeon)."]}